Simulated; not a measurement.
{"formula": "FrKTe", "space_group": "Pnma", "property": "relaxed structure and formation energy", "method": {"name": "r²SCAN+rVV10", "program": "dft", "known_error": "On compounds with a large volume per atom in our tests, it missed measured formation enthalpies by 0.06 eV per atom and volumes by 1.7% on average."}, "notes": ["A learned potential took the relaxation's first steps, and DFT finished it. No distortion of lower symmetry was looked for, except any that an order of spins or orbitals brings, so the crystal may be unstable against one.", "The values with spin–orbit coupling rest on a further run, with no atom moved. All the others leave it out.", "The hull is built from a list of measured and predicted phases of these elements, in the same method. Most of those were relaxed by a learned potential and then loosely by DFT, which in a few left the potential's cell as it was.", "The formation energy is relative to bcc Fr (a calculated form, as the solid has never been made), bcc K and trigonal Te.", "Nearly all the compounds of Fr from which the hull is built are copies of like elements' compounds, so a missing competing phase is likelier than usual.", "Francium has no stable isotope, so this crystal is radioactive.", "The gap in r²SCAN+rVV10 is typically 20 to 30% too narrow, by our tests.", "With spin–orbit coupling a gap in r²SCAN+rVV10 is usually too narrow, so it needn't be nearer the real one than the gap without."], "structure": {"cell": {"a": 9.409, "b": 5.758, "c": 10.163}, "sites": [["Fr", "4c", 0.0085, 0.25, 0.1907], ["K", "4c", 0.1513, 0.25, 0.5792], ["Te", "4c", 0.2798, 0.25, 0.9002]], "relaxed_in": "r²SCAN+rVV10", "before_relaxation": {"source": "a guess, made by putting other elements into another crystal's structure, with its cell estimated from like compounds, by learned potentials and a fit to DFT's volumes", "space_group": "Pnma", "cell": {"a": 9.527, "b": 5.677, "c": 10.619}, "sites": [["Fr", "4c", 0.0175, 0.25, 0.1806], ["K", "4c", 0.1466, 0.25, 0.5753], ["Te", "4c", 0.275, 0.25, 0.891]]}}, "values": {"formation_energy_eV_per_atom": -1.231, "energy_above_hull_meV_per_atom": 0, "band_gap_eV": 2.34, "gap_is_direct": true, "least_direct_gap_eV": 2.34, "density_g_per_cm3": 4.7, "volume_Å3_per_atom": 45.88, "magnetic_order": "none", "formation_energy_with_spin_orbit_eV_per_atom": -1.231, "band_gap_with_spin_orbit_eV": 2.13, "least_direct_gap_with_spin_orbit_eV": 2.13, "dimensions_of_bonding": 3, "is_polar": false, "nearest_neighbours_Å": {"K–Te": 3.47, "Fr–Te": 3.9}, "neighbours": {"Fr": "5 Te (1 at 3.90, 2 at 4.06 and 2 at 4.10 Å) and 2 K at 4.00 Å [1 more Te at 4.68 Å]", "K": "4 Te (2 at 3.47, 1 at 3.48 and 1 at 3.50 Å) [KTe₄ tetrahedron, angles 103 to 115°]", "Te": "4 K (2 at 3.47, 1 at 3.48 and 1 at 3.50 Å) and 5 Fr (1 at 3.90, 2 at 4.06 and 2 at 4.10 Å)"}, "lowest_mixture_of_other_formulas": [{"formula": "FrK3Te2", "space_group": "Pmc2_1", "share_of_atoms": 0.667, "formation_energy_eV_per_atom": -1.206, "structure_is_by_analogy": true}, {"formula": "Fr2Te", "space_group": "Pnma", "share_of_atoms": 0.333, "formation_energy_eV_per_atom": -1.177, "structure_is_by_analogy": true}], "energy_above_that_mixture_meV_per_atom": -35}, "notes_on_the_results": {"notes": ["Another structure of this formula, one built by analogy with a form of CsNaTe, in space group P4/nmm, lies 19 meV per atom above the crystal.", "The relaxed crystal is itself among the listed phases, one built by analogy with a form of CsKTe.", "No moments survive from a start with parallel spins.", "The band gap is direct, at Γ."]}, "run_times": {"relaxation_and_ground_state": ["The learned potential PET-MAD, first guess at the structure, which DFT may not use (12 atoms): 9 s on 4 vCPUs (AMD EPYC).", "r²SCAN+rVV10 single point, 2 runs (12 atoms): 36 s (12 k-points) and 79 s (24 k-points, spin-polarised) on 4 vCPUs.", "r²SCAN+rVV10 relaxation, 2 runs (12 atoms): 36 s (72 k-points, 2 steps) and 93 s (24 k-points, 9 steps) on 16 vCPUs (Intel Xeon).", "r²SCAN+rVV10 single point with band energies (12 atoms, 16 k-points, bands at 54 k-points): 30 s on 16 vCPUs (Intel Xeon).", "r²SCAN+rVV10 single point with band energies (12 atoms, 16 k-points, bands at 4 k-points): 50 s on 4 vCPUs (Intel Xeon).", "r²SCAN+rVV10+SOC single point with band energies, 2 runs (12 atoms, 12 k-points): 2.2 min (bands at 13 k-points) and 12 min (with a search for the band edges over many further k-points) on 16 vCPUs (Intel Xeon).", "Together these used 4.6 vCPU-hours."]}}